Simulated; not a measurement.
{"formula": "CaAg2Zn", "space_group": "Pnma", "property": "Bader charges", "method": {"name": "r²SCAN, with Bader's analysis of the density", "program": "our DFT code", "known_error": "In our tests on over 100 crystals, our DFT code's and VASP's mean charges of an element differed by 0.01 e in the median, and by about 0.3 e at most, in perchlorates, where our DFT code's match a calculation with all the electrons."}, "notes": ["A Bader charge is not an oxidation state: in a salt it's usually smaller, and in an alloy it also counts how the atoms share the space.", "Our own script averages the atoms' charges, and gives any maximum of the density on a bond between two like atoms of a non-metal or metalloid to those atoms.", "Electrons between the atoms, as in an electride, count as an atom's unless the density has a maximum there."], "values": {"mean_charges_e": {"Ca": 1.4, "Ag": -0.65, "Zn": -0.11}, "mean_basin_volumes_Å3": {"Ca": 14.6, "Ag": 25.0, "Zn": 17.3}}, "structure": {"cell": {"a": 7.927, "b": 7.368, "c": 5.599}, "sites": [["Ca", "4c", 0.0365, 0.25, 0.1259], ["Ag", "8d", 0.1749, 0.057, 0.5976], ["Zn", "4c", 0.3811, 0.25, 0.8702]], "relaxed_in": "r²SCAN", "starting_structure": "a guess, made by putting other elements into another crystal's structure, and relaxing or resizing it with learned potentials"}, "ground_state": {"method": "r²SCAN", "program": "our DFT code", "energy_above_hull_meV_per_atom": 1, "magnetic_order": "none"}, "run_times": {"this_property": ["Our DFT code, r²SCAN single point with Bader charges (16 atoms, 280 k-points): 22 s on 16 vCPUs (AMD EPYC)."]}}